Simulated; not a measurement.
{"step": "CH3CH* → CH3C* + H*", "face": "Al₃Ta(110)", "method": "r²SCAN+rVV10 single points in two plane-wave PAW programs, our DFT code and VASP 6.6.1 (at 600 eV, mostly on its GW or hard potentials, with real-space projectors and from a rough start in RPBE), on a saddle and the minima on its two sides, as rev-vdW-DF2 made them from a learned potential's path. They share the slab of 84 atoms, the k-mesh and the smearing. Both values are without spin, so that they can be compared. rev-vdW-DF2 found no moment at the saddle, though r²SCAN may have a lower, magnetic state. The minima needn't be the lowest states of the reactants and products, and a star marks what is adsorbed. This tests the programs, and says nothing of the functional's own error.", "bonded": {"before": "C to 2 Al and 1 Ta; H to 1 Ta", "top": "C to 2 Al and 1 Ta; H to 1 Ta", "after": "C to 2 Al and 1 Ta; H to 2 Al and 1 Ta"}, "top_above_the_minimum_before_it_eV": {"our DFT code": 0.573, "VASP": 0.572, "difference": "0.001 eV, 0.2% of their mean size"}, "top_above_the_minimum_after_it_eV": {"our DFT code": 0.198, "VASP": 0.2, "difference": "0.002 eV, 1.0% of their mean size"}, "run_times": ["r²SCAN+rVV10 single point on a slab in our DFT code, with a search for lower electronic states, 3 runs (90 atoms): 137 to 252 s each on 16 vCPUs (AMD EPYC, Intel Xeon)."]}